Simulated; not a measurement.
{"series": "Wet etching by HF with H₃O⁺, with 3 further water molecules: Si(OH)–NHSiH₃, with OH or NHSiH₃ on the centre", "what_changes": "the number of NHSiH₃ groups on the centre", "about": "These values are gathered from the members' own records, and the series may have further members that aren't given here. A pair of members is compared in the methods that have both. The methods disagree on it if two put it in opposite orders, each by more than any stated margin, and it's otherwise too close to tell if one is within that margin. Signs are counted likewise. A percentage is null where the mean size is within the margin. Agreement between methods doesn't show that they're right.", "quantities": [{"quantity": "the free-energy barrier at 25 °C, in kJ/mol, as the largest rise from the separate reactants, their complex or an intermediate", "methods_and_checks": ["Each cluster is a free molecule, whose name gives the bond that breaks after a dash, or as atoms 1 and 2 of its SMILES, and one step's rate isn't a film's etch rate. The functionals' values are def2-TZVPD single points by PySCF 2.15.1, in SMD water unless another continuum is named, on B3LYP-D4's structures, which a learned potential proposed, and with B3LYP-D4's vibrations. Any CCSD(T) is Psi4 1.11's DLPNO, with MP2's correction to the basis limit and ωB97M-V's solvation. The separate reactants are the cluster alone, and the etchant with its waters, each at 1 mol/L but for water, which is pure. Every method's barrier is along the path whose top is the lowest found by ωB97M-V, though it may start from a minimum beside that path, and every method's highest free energy is on that same path, which needn't be the lowest by the other methods. These calculations missed their check against measurements. ωB97M-V's barriers are 13 kJ/mol (17%) off on average for molecules in water, and order 49 of 53 clearly different pairs rightly, but its differences are about as far off as the measured ones are large. Against films' etch rates it's 27 kJ/mol (30%) off for Si, Ge and their compounds, and 44 (54%) too low for metals' oxides. It orders only 24 of 35 clear pairs of films rightly, and wrongly makes nitride faster than silica in dilute HF, and Ge slower than Si in H₂O₂.", "The etchant's parts start together, and the cost of bringing them together from a dilute bath is left out."], "members": [{"member": "Si(OH)₃–NHSiH₃", "note": "Associative. Its zero leaves out the coming together of HF and H₃O⁺ from a dilute bath, whose free energy is +21 kJ/mol by ωB97M-V at 1 mol/L, from three waters round each.", "ωB97M-V": 27.5, "PBE0-D3(BJ)": 31.7, "r²SCAN-D4": 27.3, "LC-ωPBE-D3(BJ)": 32.5, "CCSD(T)": 32.3, "ωB97M-V in C-PCM": 23.2}, {"member": "Si(NHSiH₃)(OH)₂–NHSiH₃", "note": "Associative. Its zero leaves out the coming together of HF and H₃O⁺ from a dilute bath, whose free energy is +21 kJ/mol by ωB97M-V at 1 mol/L, from three waters round each. Its record lists a doubt.", "ωB97M-V": 32.5, "PBE0-D3(BJ)": 32.5, "r²SCAN-D4": 28.6, "LC-ωPBE-D3(BJ)": 33.5, "ωB97M-V in C-PCM": 34.7}, {"member": "Si(NHSiH₃)₂(OH)–NHSiH₃", "note": "Associative. Its zero leaves out the coming together of HF and H₃O⁺ from a dilute bath, whose free energy is +21 kJ/mol by ωB97M-V at 1 mol/L, from three waters round each.", "ωB97M-V": 28.3, "PBE0-D3(BJ)": 35.9, "r²SCAN-D4": 30.6, "LC-ωPBE-D3(BJ)": 32.8, "ωB97M-V in C-PCM": 26.5}], "agreement": {"margin": 4.0, "all methods": {"on_each_member's_sign": {"agree": 3, "disagree": 0}, "on_each_pair's_order": {"agree": 0, "disagree": 0, "too_close_to_tell": 3}}, "PBE0-D3(BJ) against ωB97M-V": {"on_each_member's_sign": {"agree": 3, "disagree": 0}, "on_each_pair's_order": {"agree": 0, "disagree": 0, "too_close_to_tell": 3}, "mean_difference": 3.93, "mean_absolute_difference_as_percent_of_the_mean_size": 13.4, "mean_absolute_difference_in_changes_between_members_as_percent_of_their_mean_size": null}, "r²SCAN-D4 against ωB97M-V": {"on_each_member's_sign": {"agree": 3, "disagree": 0}, "on_each_pair's_order": {"agree": 0, "disagree": 0, "too_close_to_tell": 3}, "mean_difference": -0.6, "mean_absolute_difference_as_percent_of_the_mean_size": 7.2, "mean_absolute_difference_in_changes_between_members_as_percent_of_their_mean_size": null}, "LC-ωPBE-D3(BJ) against ωB97M-V": {"on_each_member's_sign": {"agree": 3, "disagree": 0}, "on_each_pair's_order": {"agree": 0, "disagree": 0, "too_close_to_tell": 3}, "mean_difference": 3.5, "mean_absolute_difference_as_percent_of_the_mean_size": 11.9, "mean_absolute_difference_in_changes_between_members_as_percent_of_their_mean_size": null}, "ωB97M-V in C-PCM against ωB97M-V": {"on_each_member's_sign": {"agree": 3, "disagree": 0}, "on_each_pair's_order": {"agree": 2, "disagree": 0, "too_close_to_tell": 1}, "mean_difference": -1.3, "mean_absolute_difference_as_percent_of_the_mean_size": 9.4, "mean_absolute_difference_in_changes_between_members_as_percent_of_their_mean_size": null}}}, {"quantity": "the path's highest free energy above the separate reactants at 25 °C, in kJ/mol", "methods_and_checks": ["Each cluster is a free molecule, whose name gives the bond that breaks after a dash, or as atoms 1 and 2 of its SMILES, and one step's rate isn't a film's etch rate. The functionals' values are def2-TZVPD single points by PySCF 2.15.1, in SMD water unless another continuum is named, on B3LYP-D4's structures, which a learned potential proposed, and with B3LYP-D4's vibrations. Any CCSD(T) is Psi4 1.11's DLPNO, with MP2's correction to the basis limit and ωB97M-V's solvation. The separate reactants are the cluster alone, and the etchant with its waters, each at 1 mol/L but for water, which is pure. Every method's barrier is along the path whose top is the lowest found by ωB97M-V, though it may start from a minimum beside that path, and every method's highest free energy is on that same path, which needn't be the lowest by the other methods. These calculations missed their check against measurements. ωB97M-V's barriers are 13 kJ/mol (17%) off on average for molecules in water, and order 49 of 53 clearly different pairs rightly, but its differences are about as far off as the measured ones are large. Against films' etch rates it's 27 kJ/mol (30%) off for Si, Ge and their compounds, and 44 (54%) too low for metals' oxides. It orders only 24 of 35 clear pairs of films rightly, and wrongly makes nitride faster than silica in dilute HF, and Ge slower than Si in H₂O₂.", "The etchant's parts start together, and the cost of bringing them together from a dilute bath is left out."], "members": [{"member": "Si(OH)₃–NHSiH₃", "ωB97M-V": 27.5, "PBE0-D3(BJ)": 31.7, "r²SCAN-D4": 27.3, "LC-ωPBE-D3(BJ)": 32.5, "CCSD(T)": 32.3, "ωB97M-V in C-PCM": 21.6}, {"member": "Si(NHSiH₃)(OH)₂–NHSiH₃", "ωB97M-V": 27.3, "PBE0-D3(BJ)": 32.5, "r²SCAN-D4": 28.6, "LC-ωPBE-D3(BJ)": 32.0, "ωB97M-V in C-PCM": 21.4}, {"member": "Si(NHSiH₃)₂(OH)–NHSiH₃", "ωB97M-V": 28.3, "PBE0-D3(BJ)": 35.9, "r²SCAN-D4": 30.6, "LC-ωPBE-D3(BJ)": 32.8, "ωB97M-V in C-PCM": 26.5}], "agreement": {"margin": 4.0, "all methods": {"on_each_member's_sign": {"agree": 3, "disagree": 0}, "on_each_pair's_order": {"agree": 0, "disagree": 0, "too_close_to_tell": 3}}, "PBE0-D3(BJ) against ωB97M-V": {"on_each_member's_sign": {"agree": 3, "disagree": 0}, "on_each_pair's_order": {"agree": 0, "disagree": 0, "too_close_to_tell": 3}, "mean_difference": 5.67, "mean_absolute_difference_as_percent_of_the_mean_size": 20.5, "mean_absolute_difference_in_changes_between_members_as_percent_of_their_mean_size": null}, "r²SCAN-D4 against ωB97M-V": {"on_each_member's_sign": {"agree": 3, "disagree": 0}, "on_each_pair's_order": {"agree": 0, "disagree": 0, "too_close_to_tell": 3}, "mean_difference": 1.13, "mean_absolute_difference_as_percent_of_the_mean_size": 4.6, "mean_absolute_difference_in_changes_between_members_as_percent_of_their_mean_size": null}, "LC-ωPBE-D3(BJ) against ωB97M-V": {"on_each_member's_sign": {"agree": 3, "disagree": 0}, "on_each_pair's_order": {"agree": 0, "disagree": 0, "too_close_to_tell": 3}, "mean_difference": 4.73, "mean_absolute_difference_as_percent_of_the_mean_size": 17.1, "mean_absolute_difference_in_changes_between_members_as_percent_of_their_mean_size": null}, "ωB97M-V in C-PCM against ωB97M-V": {"on_each_member's_sign": {"agree": 3, "disagree": 0}, "on_each_pair's_order": {"agree": 0, "disagree": 0, "too_close_to_tell": 3}, "mean_difference": -4.53, "mean_absolute_difference_as_percent_of_the_mean_size": 16.4, "mean_absolute_difference_in_changes_between_members_as_percent_of_their_mean_size": null}}}]}